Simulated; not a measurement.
{"series": "Adsorption of Pt(MeCp)Me3 on hydroxylated HfO₂", "what_changes": "its form and face", "about": "These values are gathered from the members' own records, and the series may have further members that aren't given here. A pair of members is compared in the methods that have both. The methods disagree on it if two put it in opposite orders, each by more than any stated margin, and it's otherwise too close to tell if one is within that margin. Signs are counted likewise. A percentage is null where the mean size is within the margin. Agreement between methods doesn't show that they're right.", "quantities": [{"quantity": "adsorption energy, in eV", "methods_and_checks": ["Plane-wave PAW DFT, with one adsorbate in a periodic slab's cell. A learned potential proposed the poses, r²SCAN+rVV10 relaxed the best, and the other functionals took its lowest structure, which they relaxed again on metals and left as it was elsewhere, so another form may be lower in them. Each value is for the lowest structure found in which the adsorbate stays whole, counted from the clean slab and the free adsorbate, and is negative for binding. A member that reacted in every start, or in effect in its lowest structure, is missing. Reactions weren't searched for and no barrier was calculated, so a member with no remark on a lower product may be only metastable too. Members can also differ in their cell, as each one's coverage shows, and unlike surfaces in their slab's thickness and in how fully they're ended."], "members": [{"member": "hydroxylated monoclinic HfO₂(-111), with 2.3 terminal OH and 2.3 bridging OH per nm²", "note": "0.8 per nm²; H partly bonded to the surface's Hf at 2.45 Å; its class is unchecked against measurements", "r²SCAN+rVV10": -1.03, "rev-vdW-DF2": -0.75, "RPBE-D3": -0.9, "HSE06-D3": -1.2, "ωB97M-V": -1.09}, {"member": "hydroxylated monoclinic HfO₂(001), with 7.6 bridging OH per nm²", "note": "0.9 per nm²; H partly bonded to the surface's Hf at 2.73 Å; its class is unchecked against measurements", "r²SCAN+rVV10": -0.86, "rev-vdW-DF2": -0.66, "RPBE-D3": -0.85, "HSE06-D3": -1.01, "ωB97M-V": -0.94}, {"member": "amorphous HfO₂ with 6.7 OH per nm²", "note": "0.8 per nm²; no bond to the surface, reaching below the outermost atoms; its class is unchecked against measurements", "r²SCAN+rVV10": -1.09, "rev-vdW-DF2": -0.86, "RPBE-D3": -1.11, "HSE06-D3": -1.33, "ωB97M-V": -1.2}], "agreement": {"margin": 0.05, "all methods": {"on_each_member's_sign": {"agree": 3, "disagree": 0}, "on_each_pair's_order": {"agree": 2, "disagree": 0, "too_close_to_tell": 1}}, "rev-vdW-DF2 against r²SCAN+rVV10": {"on_each_member's_sign": {"agree": 3, "disagree": 0}, "on_each_pair's_order": {"agree": 3, "disagree": 0}, "mean_difference": 0.237, "mean_absolute_difference_as_percent_of_the_mean_size": 23.8, "mean_absolute_difference_in_changes_between_members_as_percent_of_their_mean_size": 34.8}, "RPBE-D3 against r²SCAN+rVV10": {"on_each_member's_sign": {"agree": 3, "disagree": 0}, "on_each_pair's_order": {"agree": 2, "disagree": 0, "too_close_to_tell": 1}, "mean_difference": 0.04, "mean_absolute_difference_as_percent_of_the_mean_size": 5.4, "mean_absolute_difference_in_changes_between_members_as_percent_of_their_mean_size": 65.2}, "HSE06-D3 against r²SCAN+rVV10": {"on_each_member's_sign": {"agree": 3, "disagree": 0}, "on_each_pair's_order": {"agree": 3, "disagree": 0}, "mean_difference": -0.187, "mean_absolute_difference_as_percent_of_the_mean_size": 18.8, "mean_absolute_difference_in_changes_between_members_as_percent_of_their_mean_size": 39.1}, "ωB97M-V against r²SCAN+rVV10": {"on_each_member's_sign": {"agree": 3, "disagree": 0}, "on_each_pair's_order": {"agree": 3, "disagree": 0}, "mean_difference": -0.0833, "mean_absolute_difference_as_percent_of_the_mean_size": 8.4, "mean_absolute_difference_in_changes_between_members_as_percent_of_their_mean_size": 21.7}}}]}